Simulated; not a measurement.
{"material": "P4₂/mnm GeO₂(100) on Cmc2₁ Y₃GaO₆(110)", "family": "junctions of semiconductors and insulators", "design": {"substrate": "Y3GaO6", "film": "GeO2", "fit": 1}, "method": "One abrupt interface between two stoichiometric slabs in vacuum, at 0 K, with the film strained to the substrate. Indices are on the axes of each space group's standard setting. Each crystal was relaxed beforehand in r²SCAN+rVV10 in VASP. The learned potential PET-MAD ranked its faces and endings, and with D3 chose the arrangement, and but for magnetic metals and some other magnets set the film's thinning and inner displacements and each slab's far face, which DFT holds as they are. r²SCAN+rVV10 in our DFT code (PAW, 480 eV, dipole correction) relaxed up to 6 Å on each side of the interface, and the same atoms of each slab alone, for up to three pairs of endings. The values are those of the pair with the highest work of separation less the cost of its two cuts, which is the potential's less what the bare slabs gain in DFT. Band edges are those of the unstrained bulk crystals in HSE06, plus any spin–orbit shift from r²SCAN in VASP, lined up by the atoms' potentials in each slab's middle, and followed to the interface along any field there.", "check_against_measurements": {"summary": "The valence offsets were compared with published measurements on 103 pairs, whatever face was measured, and the conduction offsets on 40, many of them derived from measured gaps. They were 0.91 and 0.93 eV off (root mean square). Half of the valence offsets were within 0.38 eV, but 19 missed by over 1 eV, and the worst by 3.9 eV. Sorted afterwards, those with a face that is said to be made neutral by a partly filled plane, or with a warning of a field, did no better than predicting no change, and those with a gap of over 6 eV were about 1.2 eV off. The work and the dipole are unchecked. About a fifth of the library was added after this comparison: most of its magnets, ordered alloys and semimetals, every crystal of over 24 atoms, and those with Pr, Nd or a noble gas.", "properties": {"valence offset": {"bar": "missed, with a mean error in a change of 0.92 eV, against a bar of 0.35 and 1.76 for predicting no change", "least_change_taken_as_resolved": "0.95 eV"}, "conduction offset": {"bar": "missed, with a mean error in a change of 0.70 eV, against a bar of 0.35 and 1.42 for predicting no change", "least_change_taken_as_resolved": "0.95 eV"}}}, "warnings": ["Nothing tests how far the two crystals would react in time, or whether this interface could be grown. Other faces, endings or oxygen contents can give very different values."], "substrate": {"formula": "Y3GaO6", "space_group": "Cmc2_1", "lattice_lengths_A": [8.82, 11.061, 5.396], "face": "(110)", "cells_in_the_ending": 1, "outer_planes_before_relaxing": "O, YO at 0.4 Å, GaO at 1.1 Å, YO at 1.9 Å", "on_the_relaxed_bare_face": "each element's outermost atom lies at a depth of 0.0 Å for O, 0.3 Å for Y and 0.7 Å for Ga", "hse06_gap_eV": 5.43, "r2scan_rvv10_gap_without_spin_orbit_coupling_eV": 4.34, "spin_orbit_coupling_included": true, "bare_ionisation_energy_eV": 6.37, "bare_electron_affinity_eV": 0.93}, "film": {"formula": "GeO2", "space_group": "P4_2/mnm", "lattice_lengths_A": [4.4, 4.4, 2.875], "face": "(100)", "cells_in_the_ending": 1, "outer_planes_before_relaxing": "O, Ge at 0.9 Å, O at 1.7 Å, O at 2.2 Å", "on_the_relaxed_bare_face": "each element's outermost atom lies at a depth of 0.0 Å for O and 0.9 Å for Ge", "note": "The lattice lengths are the unstrained crystal's, and the bare levels the strained film's.", "hse06_gap_eV": 3.75, "r2scan_rvv10_gap_without_spin_orbit_coupling_eV": 2.51, "spin_orbit_coupling_included": true, "bare_ionisation_energy_eV": 9.06, "bare_electron_affinity_eV": 5.31}, "fit": "3 cells of GeO₂(100) on 1 of Y₃GaO₆(110), with [01-1] along [001], in 38.2 Å² and 132 atoms; the film is strained by +4.9% and −4.1% in the plane and −0.1% along its normal", "values": {"valence_offset_eV": -0.72, "conduction_offset_eV": -2.4, "work_of_separation_J_per_m2": 1.24, "shortest_distance_across_A": 1.89, "interface_dipole_eV": 1.97, "alignment": "staggered (type II), with the lower conduction edge in GeO₂ and the higher valence edge in Y₃GaO₆"}, "standard_errors": {}, "definitions": {"valence_offset_eV": "The film's valence edge less the substrate's.", "conduction_offset_eV": "The film's conduction edge less the substrate's.", "work_of_separation_J_per_m2": "The energy to part the interface into two relaxed slabs, with the film still strained.", "shortest_distance_across_A": "The shortest distance between an atom of the substrate and one of the film.", "interface_dipole_eV": "How far joining raises the film's levels against the substrate's, from where a common vacuum level puts them."}, "search": ["the learned potential PET-MAD, with D3's dispersion, relaxed 32 placings, and has a work of separation of 1.26 J/m² for this one", "Y₃GaO₆ ends, before relaxing and in one cell of its face, in O, YO at 0.4 Å, GaO at 1.1 Å, YO at 1.9 Å", "GeO₂ ends, before relaxing and in one cell of its face, in O, Ge at 0.9 Å, O at 1.7 Å, O at 2.2 Å"], "other_endings": [], "bonding": "shortest distance across 1.89 Å (Ge–O, the film's atom first); contacts within 1.17 times their covalent radii and 0.7 Å of both atoms' shortest: Ge–O 5.2 per nm² at 1.89–1.90 Å, O–Ga 2.6 per nm² at 2.11 Å, O–Y 7.9 per nm² at 2.18–2.67 Å", "structure": {"cell_A": [[5.396, 0.0, 0.0], [0.0, 7.073, 0.0], [0.0, 0.0, 51.2]], "symbols": "O Y O Ga O Y O O Y O O Y O O Y O Ga O Y O O Y O Ga O Y O O Y O O Y O O Y O Ga O Y O O Y O Ga O Y O O Y O O Y O O Y O Ga O Y O O Ge O O Ge O O Ge O O Ge O O Ge O O Ge O O Ge O O Ge O O Ge O O Ge O O Ge O O Ge O O Ge O O Ge O O Ge O O Ge O O Ge O O Ge O O Ge O O Ge O O Ge O O Ge O O Ge O O Ge O", "substrate_atoms": 60, "positions_from_the_learned_potential_A": [[1.51, 6.77, 6.59], [2.26, 4.75, 6.87], [1.37, 2.82, 6.83], [2.21, 1.25, 7.32], [3.99, 1.38, 7.65], [5.18, 6.66, 8.25], [3.93, 4.74, 8.13], [1.18, 4.93, 8.69], [5.35, 3.0, 8.78], [1.27, 1.09, 9.01], [3.99, 6.8, 10.14], [2.69, 4.8, 10.31], [3.92, 2.92, 10.52], [1.21, 3.19, 10.82], [2.44, 1.34, 10.92], [1.4, 6.39, 11.53], [4.98, 6.58, 11.69], [4.01, 5.1, 12.3], [5.15, 3.15, 12.42], [4.2, 0.84, 12.76], [1.5, 1.51, 13.3], [2.45, 6.28, 13.63], [1.31, 4.33, 13.76], [2.28, 2.85, 14.36], [4.1, 3.04, 14.51], [5.15, 1.02, 15.08], [3.92, 6.24, 15.25], [1.22, 6.53, 15.48], [0.0, 4.61, 15.77], [1.31, 2.59, 15.94], [4.01, 1.34, 17.01], [2.7, 6.38, 17.18], [3.92, 4.47, 17.46], [1.22, 4.76, 17.7], [2.45, 2.9, 17.86], [1.4, 0.88, 18.43], [4.98, 1.08, 18.59], [4.01, 6.67, 19.19], [5.15, 4.72, 19.32], [4.2, 2.41, 19.65], [1.5, 3.09, 20.19], [2.45, 0.78, 20.53], [1.31, 5.9, 20.65], [2.28, 4.42, 21.24], [4.09, 4.6, 21.42], [5.14, 2.62, 22.15], [3.88, 0.76, 22.2], [1.18, 0.99, 22.33], [5.35, 6.19, 22.63], [1.3, 4.23, 22.8], [3.88, 2.89, 24.03], [2.57, 0.92, 24.09], [3.86, 6.01, 24.38], [1.17, 6.32, 24.59], [2.34, 4.36, 24.78], [1.14, 2.46, 24.91], [4.88, 2.54, 25.62], [3.54, 1.33, 26.23], [5.07, 6.2, 26.1], [4.54, 4.11, 26.62], [4.38, 4.54, 44.61], [3.07, 3.63, 43.67], [2.86, 5.27, 42.91], [3.89, 2.9, 42.23], [0.13, 3.52, 41.44], [1.74, 4.21, 40.62], [4.45, 4.22, 40.08], [2.83, 3.52, 39.25], [3.03, 5.16, 38.4], [3.93, 2.8, 37.9], [0.13, 3.52, 37.05], [1.74, 4.23, 36.2], [4.43, 4.23, 35.7], [2.83, 3.52, 34.85], [3.03, 5.16, 34.0], [3.93, 2.8, 33.5], [0.13, 3.52, 32.65], [1.75, 4.21, 31.83], [4.47, 4.2, 31.26], [2.82, 3.48, 30.47], [2.98, 5.16, 29.75], [3.79, 2.87, 28.94], [0.07, 3.58, 28.18], [1.56, 4.76, 27.11], [2.58, 2.18, 44.61], [1.28, 1.28, 43.67], [1.06, 2.91, 42.91], [2.09, 0.54, 42.23], [3.73, 1.16, 41.44], [5.34, 1.85, 40.62], [2.65, 1.86, 40.08], [1.03, 1.16, 39.25], [1.23, 2.8, 38.4], [2.13, 0.45, 37.9], [3.73, 1.16, 37.05], [5.33, 1.87, 36.2], [2.64, 1.87, 35.7], [1.03, 1.16, 34.85], [1.23, 2.8, 34.0], [2.13, 0.45, 33.5], [3.73, 1.16, 32.65], [5.34, 1.86, 31.81], [2.64, 1.83, 31.24], [0.97, 1.21, 30.39], [1.19, 2.92, 29.6], [1.98, 0.53, 28.95], [3.82, 1.18, 28.1], [0.13, 1.87, 27.48], [0.78, 6.9, 44.61], [4.87, 5.99, 43.67], [4.66, 0.56, 42.91], [0.29, 5.25, 42.23], [1.93, 5.88, 41.44], [3.54, 6.57, 40.62], [0.86, 6.58, 40.08], [4.63, 5.88, 39.25], [4.83, 0.45, 38.4], [0.33, 5.16, 37.9], [1.93, 5.88, 37.05], [3.53, 6.59, 36.2], [0.84, 6.59, 35.7], [4.63, 5.88, 34.85], [4.83, 0.45, 34.0], [0.33, 5.16, 33.5], [1.93, 5.88, 32.65], [3.56, 6.57, 31.83], [0.88, 6.59, 31.25], [4.66, 5.9, 30.49], [4.75, 0.52, 29.65], [0.25, 5.25, 29.03], [2.07, 5.86, 28.41], [3.59, 6.47, 27.66]], "relaxed_positions_A": [[1.51, 6.77, 6.59], [2.26, 4.75, 6.87], [1.37, 2.82, 6.83], [2.21, 1.25, 7.32], [3.99, 1.38, 7.65], [5.18, 6.66, 8.25], [3.93, 4.74, 8.13], [1.18, 4.93, 8.69], [5.35, 3.0, 8.78], [1.27, 1.09, 9.01], [3.99, 6.8, 10.14], [2.69, 4.8, 10.31], [3.92, 2.92, 10.52], [1.21, 3.19, 10.82], [2.44, 1.34, 10.92], [1.4, 6.39, 11.53], [4.98, 6.58, 11.69], [4.01, 5.1, 12.3], [5.15, 3.15, 12.42], [4.2, 0.84, 12.76], [1.5, 1.51, 13.3], [2.45, 6.28, 13.63], [1.31, 4.33, 13.76], [2.28, 2.85, 14.36], [4.1, 3.04, 14.51], [5.15, 1.02, 15.08], [3.92, 6.24, 15.25], [1.22, 6.53, 15.48], [0.0, 4.61, 15.77], [1.31, 2.59, 15.94], [4.01, 1.34, 17.01], [2.7, 6.38, 17.18], [3.92, 4.47, 17.46], [1.22, 4.76, 17.7], [2.45, 2.9, 17.86], [1.4, 0.88, 18.43], [4.98, 1.08, 18.59], [4.01, 6.67, 19.19], [5.15, 4.72, 19.32], [4.2, 2.41, 19.65], [1.5, 3.09, 20.19], [2.45, 0.78, 20.53], [1.31, 5.9, 20.65], [2.28, 4.42, 21.23], [4.09, 4.6, 21.43], [5.14, 2.61, 22.1], [3.88, 0.76, 22.2], [1.18, 0.99, 22.34], [5.36, 6.19, 22.63], [1.31, 4.22, 22.8], [3.91, 2.9, 24.01], [2.58, 0.91, 24.08], [3.87, 6.02, 24.39], [1.19, 6.31, 24.59], [2.35, 4.35, 24.77], [1.17, 2.45, 24.93], [4.9, 2.55, 25.6], [3.56, 1.34, 26.23], [5.08, 6.23, 26.09], [4.57, 4.12, 26.61], [4.4, 4.55, 44.6], [3.1, 3.64, 43.67], [2.88, 5.28, 42.9], [3.91, 2.9, 42.23], [0.16, 3.53, 41.44], [1.76, 4.22, 40.61], [4.47, 4.23, 40.07], [2.85, 3.53, 39.24], [3.05, 5.17, 38.39], [3.95, 2.81, 37.9], [0.15, 3.53, 37.04], [1.76, 4.24, 36.19], [4.46, 4.24, 35.7], [2.85, 3.53, 34.84], [3.05, 5.17, 33.99], [3.95, 2.81, 33.5], [0.15, 3.53, 32.65], [1.78, 4.21, 31.84], [4.49, 4.2, 31.27], [2.85, 3.48, 30.46], [3.01, 5.18, 29.76], [3.82, 2.88, 28.94], [0.13, 3.6, 28.16], [1.59, 4.71, 27.15], [2.6, 2.19, 44.6], [1.3, 1.28, 43.67], [1.08, 2.92, 42.9], [2.11, 0.55, 42.23], [3.75, 1.17, 41.44], [5.36, 1.86, 40.61], [2.68, 1.87, 40.07], [1.05, 1.17, 39.24], [1.25, 2.81, 38.39], [2.15, 0.45, 37.9], [3.75, 1.17, 37.04], [5.35, 1.88, 36.19], [2.66, 1.88, 35.7], [1.05, 1.17, 34.84], [1.25, 2.81, 33.99], [2.15, 0.45, 33.5], [3.75, 1.17, 32.65], [5.37, 1.87, 31.81], [2.66, 1.84, 31.25], [0.99, 1.22, 30.38], [1.21, 2.93, 29.61], [1.99, 0.53, 28.96], [3.85, 1.2, 28.1], [0.15, 1.87, 27.48], [0.8, 6.91, 44.6], [4.89, 6.0, 43.67], [4.68, 0.56, 42.9], [0.31, 5.26, 42.23], [1.95, 5.89, 41.44], [3.56, 6.58, 40.61], [0.88, 6.59, 40.07], [4.65, 5.88, 39.24], [4.85, 0.45, 38.39], [0.35, 5.17, 37.9], [1.95, 5.88, 37.04], [3.56, 6.6, 36.19], [0.86, 6.6, 35.7], [4.65, 5.88, 34.84], [4.85, 0.45, 33.99], [0.35, 5.17, 33.5], [1.95, 5.88, 32.65], [3.58, 6.58, 31.83], [0.89, 6.59, 31.26], [4.68, 5.9, 30.49], [4.76, 0.54, 29.66], [0.28, 5.26, 29.04], [2.09, 5.87, 28.43], [3.6, 6.48, 27.66]], "largest_force_eV_per_A": 0.112}, "run_times": ["structure search with the learned potential PET-MAD and D3 (132 atoms): 470 s on 16 vCPUs (AMD EPYC).", "r²SCAN+rVV10 potentials and edges of a bulk crystal in our DFT code, 2 runs (6 to 20 atoms): 4 to 9 s each on 16 vCPUs (AMD EPYC).", "HSE06 band edges of a bulk crystal in our DFT code (20 atoms): 7 s on 60 vCPUs (AMD EPYC).", "HSE06 band edges of a bulk crystal in our DFT code (6 atoms): 5 s on 16 vCPUs (AMD EPYC).", "r²SCAN+rVV10 relaxation of a slab in our DFT code, 3 runs (60 to 132 atoms): 32 to 479 s each on 16 vCPUs (AMD EPYC, Intel Xeon).", "r²SCAN+rVV10 single point of a slab in our DFT code, 3 runs (60 to 132 atoms): 26 to 131 s each on 16 vCPUs (AMD EPYC, Intel Xeon)."]}